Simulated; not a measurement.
{"formula": "K3Ru2O6", "space_group": "R3", "property": "orbital make-up of the electronic states", "method": {"name": "r²SCAN, with Löwdin's projections of the states", "program": "our DFT code", "known_error": "In our tests on 61 crystals, our DFT code and VASP agreed within 0.05 eV on a centre and 1 point on a share nine times in ten, but another choice of orbitals often changes a share by 10 to 60% of itself, and typically moves a centre by 0.1 eV, or by 0.3 for an early metal's d and 0.7 for a metal's p."}, "notes": ["Our DFT code projects the states on free atoms' orbitals, made orthogonal by Löwdin's method, and our own script averages over energy, so counts and shares are approximate.", "A shell's centre is the mean energy of the middle 80% of its filled states, over all its element's atoms, and its marks are the means around their 10% and 90% points. Its count includes its share of the bonds, so a formally empty shell has one too.", "What a shell has below the lowest energy that is counted, as in the 2s bands of N, O and F, is left out, so its count can be short.", "Energies are from the valence-band top, and states are counted down to −12 eV, or −17 for K 3p. A shell may have gaps between its marks, so its centre is a mean and needn't be a level. Weight in a distant band can pull a mark far out, and the centre too.", "The shares of the highest filled and the lowest empty state are means over any states that are degenerate with them. Those within 0.3 eV can differ, since a flatter band nearby can outweigh that state.", "The rest of the states lies in shells that aren't named, such as most elements' outer s, or in no orbital, as between the atoms. Most metals' empty p shells aren't projected on, so their neighbours' counts and shares take in part of that weight.", "The remaining notes are on the crystal's structure and ground state.", "r²SCAN can choose the wrong magnetic order, or give one to a crystal that really has none."], "caution": "The crystal's structure or ground state is in some doubt; see the notes after the results.", "structure": {"cell": {"a": 10.832, "c": 10.332}, "sites": [["K", "9b", 0.0246, 0.3963, 0.0034], ["K", "9b", 0.0652, 0.7048, 0.6667], ["Ru", "3a", 0, 0, 0.1696], ["Ru", "3a", 0, 0, 0.4084], ["Ru", "3a", 0, 0, 0.669], ["Ru", "3a", 0, 0, 0.9067], ["O", "9b", 0.0211, 0.1437, 0.0385], ["O", "9b", 0.0303, 0.1459, 0.5388], ["O", "9b", 0.1539, 0.1304, 0.2834], ["O", "9b", 0.158, 0.1215, 0.7925]], "relaxed_in": "r²SCAN", "starting_structure": "a guess, made by putting other elements into another crystal's structure, and relaxing or resizing it with learned potentials"}, "values": {"filled_shells": {"K 3p": {"electrons_per_atom": 5.9, "centre_eV": -13.29, "lower_mark_eV": -13.5, "upper_mark_eV": -13.1}, "Ru 4d": {"electrons_per_atom": 5.8, "centre_eV": -4.01, "lower_mark_eV": -6.6, "upper_mark_eV": -0.5}, "O 2p": {"electrons_per_atom": 4.9, "centre_eV": -3.6, "lower_mark_eV": -6.0, "upper_mark_eV": -1.5}}, "shares_within_0.3_eV_of_the_valence_band_top_percent": {"Ru 4d": 64, "O 2p": 33, "the rest": 3}, "shares_within_0.3_eV_of_the_conduction_band_bottom_percent": {"Ru 4d": 57, "O 2p": 39, "the rest": 4}, "shares_of_the_highest_filled_state_percent": {"Ru 4d": 61, "O 2p": 37, "the rest": 3}, "shares_of_the_lowest_empty_state_percent": {"Ru 4d": 59, "O 2p": 36, "the rest": 5}}, "ground_state": {"method": "r²SCAN", "program": "our DFT code", "energy_above_hull_meV_per_atom": 0, "magnetic_order": "antiferromagnetic"}, "notes_on_the_results": {"notes": ["The highest energy at which K 3p holds most of the states is −13.05 eV, and the next band begins 5.45 eV above that.", "The remaining notes are on the crystal's structure and ground state.", "Without a U, the gap in r²SCAN of a compound with moments on an open d shell can be several times too narrow.", "The ground state leaves out spin–orbit coupling, which is strong on Ru, and can change or remove the moments, and with them the order and any gap."]}, "run_times": {"this_property": ["Our DFT code, r²SCAN single point with density of states (44 atoms, 75 k-points, 256-point k-mesh for the density of states, spin-polarised): 9.5 min on 16 vCPUs (AMD EPYC)."]}}